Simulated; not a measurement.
{"property": "local vibrational modes of a defect", "host": "wurtzite ZnO", "formula": "ZnO", "defect": "Ag on a site of Zn paired with Al on a site of Zn", "symbol": "Ag_Zn–Al_Zn", "charge": "0", "space_group_of_the_host": "P6_3mc", "series": ["Local modes of Al on a site of Zn paired with another defect, in wurtzite ZnO", "Local modes of Ag_Zn–Al_Zn in wurtzite ZnO, by charge", "Local modes of Ag_Zn–Al_Zn(0) across hosts"], "method": "Every value is calculated by DFT, and not measured, in the plane-wave PAW program VASP 6.6.1, and is in the meta-GGA r²SCAN unless it's under another method's name. The cell has 72 sites, on the lattice of r²SCAN in our DFT code, with one mean-value k-point, a cutoff of 500 eV and the PAW files Ag_sv_GW, Al, O_GW_new and Zn_GW. Each run began with a rough one in PBEsol. The form and spin that it starts from were the lowest at this charge in HSE06, in a search of many sites, shapes and spins in our DFT code, on an earlier build, in which this charge is stable for some Fermi levels. That leaves out states whose carrier spreads into the host's bands. Such a search misses a lower form in about 4% of cases. r²SCAN relaxed that start, and moved the light atom (Al#1) by ±0.02 Å along three axes. The other force constants began as the perfect supercell's in r²SCAN, with guessed springs for new bonds. Those that a local mode needs were then calculated, by further moves along it, until at least 95% of it lay along calculated moves. That analysis is by our own code. To compare methods, the screened hybrid HSE06 and the GGAs PBEsol and RPBE were each set to relax the defect in that cell, and to move it there along the highest of those modes, up to three (only the highest of a degenerate set), allowing for a small change in their shape. All keep that one lattice. Each method's own would change its values. There is no dispersion term, spin–orbit coupling, temperature or zero-point expansion of the lattice.", "lab_check": "For modes of heavier atoms, r²SCAN passed a check against 45 measured lines in semiconductors, with none in an oxide. It found no mode for one. Its harmonic values of the rest were 2.0% off on average and 9% at worst, and its changes between defects in one host were 8% off, with the right sign in 269 of the 270 that were over 3%. HSE06 was about 2% off, and PBEsol and RPBE 3 to 4% too low. Over both H and heavier atoms, 45 isotope shifts were 4.6% off. Most of the measured lines were read in abstracts, reviews and tables, and no mode in a gap of the host's bands was among them.", "known_error": "In 95 defects in oxides, nitrides and other crystals with wide gaps, a cell of about twice this size changed local modes by 0.5% on average and 2.6% at most, but for one that relaxed otherwise. A 2×2×2 k-mesh changed those of about 120 defects by 0.2% on average and 3% at most. Harder PAW files at 950 eV changed 115 defects' modes by 0.5% on average and 7% at most. Moving every atom changed three defects' by at most 0.2%. A mode near a band's edge can count as local in one cell and not in another, and one can be missed if it's weakly localised, above all in a gap, or if it lies mostly on a displaced neighbour. Under 1,000 cm⁻¹ HSE06's values, which come from its forces, are now and then rough. ", "definitions": "A local mode here lies outside the perfect crystal's phonon bands (over 1% above their top, or in a gap and 2.5% clear of them), and has at least 30% of its kinetic energy on the light atoms and their neighbours. The defect's other atoms may have modes of their own, which are given apart, and only where they were calculated and lie over 2% above the bands. The point group is that of the atoms within about 3 Å of the defect, to 0.05 Å. Modes that it makes degenerate are given as one, at their mean, since the cell's shape and its k-points can split them, and can lower the point group too. Wavenumbers are harmonic unless they're called anharmonic, and are for each element's commonest isotope. Whether a mode shows in infrared absorption or Raman scattering isn't calculated. A light atom's force constants and own wavenumbers are with every other atom held, along its three principal axes, and aren't lines of a spectrum. Its quartiles are those of the wavenumbers among which its kinetic energy along that axis is shared once all atoms move. Inside the host's bands these are rough, since they rest mostly on the perfect crystal's force constants, and are no sharp lines. A small v is a vacancy.", "structure_in_r²SCAN": {"shape": "One Ag lies on a 4-fold site of Zn, with 4 O at 2.24 to 2.37 Å. One Al lies on a 4-fold site of Zn, with 4 O at 1.75 to 1.80 Å. Those two atoms are 3.36 Å apart.", "point_group": "C1", "atoms_Å": {"Al#1": "0.000 0.000 0.000", "O#2": "-1.306 -0.954 -0.660", "O#3": "-0.027 1.703 -0.555", "O#4": "1.500 -0.809 -0.556", "O#5": "-0.026 0.016 1.796", "Ag#6": "-3.362 -0.036 0.065", "Zn#7": "-1.642 -2.778 0.003", "O#8": "-3.261 2.111 -0.735", "Zn#9": "-0.034 1.893 -2.586", "Zn#10": "3.217 0.073 0.010"}, "largest_force_left_eV/Å": 0.009}, "electrons_in_r²SCAN": {"net_spin_μB": 0, "least_gap_within_one_spin_at_the_k_point_eV": 1.8, "energies_of_other_net_spins_above_it_unrelaxed_eV": {"2 μB": 2.01}}, "top_of_the_host's_phonon_bands_in_r²SCAN": "584 cm⁻¹, from the force constants of a perfect cell of 140 sites. Those lack the long-range field of the longest longitudinal optical waves, which may lie higher, or in a gap. Without that field a gap among the optical bands can also close, and a mode in it then isn't listed.", "local_modes": [{"r²SCAN_wavenumber_cm⁻¹": 771, "degeneracy": 1, "lies": "32% above the host's phonon bands", "motion": "It mainly stretches O#2–Al#1.", "shares_of_its_kinetic_energy": {"O#2": 0.6, "Al#1": 0.36}, "moves_for_a_longest_of_1": {"Al#1": "0.40 0.37 0.23", "O#2": "-0.71 -0.59 -0.38", "O#3": "-0.01 -0.12 0.03", "O#5": "-0.02 -0.02 -0.08"}, "changes_of_bonds_with_those_moves": {"Al#1–O#2": 1.59, "Al#1–O#3": -0.4, "Al#1–O#5": -0.31}, "direction_of_Al#1's_move": "67° from the c axis", "isotopes_in_r²SCAN": [{"change": "¹⁸O in place of ¹⁶O at O#2", "wavenumber_cm⁻¹": 746, "shift_cm⁻¹": -25.1}], "by_method_cm⁻¹": {"r²SCAN": 771, "HSE06": 775, "PBEsol": 742, "RPBE": 769}, "methods'_range_as_%_of_their_mean": 4.2}, {"r²SCAN_wavenumber_cm⁻¹": 692, "degeneracy": 1, "lies": "19% above the host's phonon bands", "shares_of_its_kinetic_energy": {"Al#1": 0.37, "O#4": 0.3, "O#3": 0.25}, "moves_for_a_longest_of_1": {"Al#1": "-0.54 0.66 -0.01", "O#2": "0.13 0.09 0.09", "O#3": "0.04 -0.86 0.27", "O#4": "0.87 -0.41 -0.26", "O#5": "0.04 -0.04 -0.05", "O#8": "-0.11 -0.01 -0.01"}, "changes_of_bonds_with_those_moves": {"Al#1–O#2": -0.22, "Al#1–O#3": -1.53, "Al#1–O#4": 1.74}, "direction_of_Al#1's_move": "90° from the c axis", "by_method_cm⁻¹": {"r²SCAN": 692, "HSE06": 695, "PBEsol": 665, "RPBE": 695}, "methods'_range_as_%_of_their_mean": 4.4}, {"r²SCAN_wavenumber_cm⁻¹": 683, "degeneracy": 1, "lies": "17% above the host's phonon bands", "shares_of_its_kinetic_energy": {"Al#1": 0.36, "O#5": 0.26, "O#3": 0.17, "O#4": 0.13}, "moves_for_a_longest_of_1": {"Al#1": "0.30 0.25 -0.82", "O#2": "0.05 0.00 0.06", "O#3": "-0.03 -0.75 0.29", "O#4": "-0.61 0.24 0.23", "O#5": "-0.05 0.00 1.00", "O#8": "-0.07 -0.02 0.01"}, "changes_of_bonds_with_those_moves": {"Al#1–O#3": -1.29, "Al#1–O#4": -1.08, "Al#1–O#5": 1.82}, "direction_of_Al#1's_move": "25° from the c axis", "by_method_cm⁻¹": {"r²SCAN": 683, "HSE06": 685, "PBEsol": 658, "RPBE": 684}, "methods'_range_as_%_of_their_mean": 4.1}, {"r²SCAN_wavenumber_cm⁻¹": 663, "degeneracy": 1, "lies": "14% above the host's phonon bands", "motion": "It's mostly a motion of other atoms, with under a tenth of its kinetic energy on Al#1.", "shares_of_its_kinetic_energy": {"O#5": 0.38, "O#4": 0.23, "O#3": 0.23, "O#2": 0.07, "Al#1": 0.05}, "moves_for_a_longest_of_1": {"Al#1": "-0.17 -0.11 -0.21", "O#2": "-0.33 -0.26 -0.14", "O#3": "0.02 0.74 -0.22", "O#4": "0.70 -0.30 -0.19", "O#5": "0.00 0.02 1.00"}, "changes_of_bonds_with_those_moves": {"Al#1–O#2": 0.18, "Al#1–O#3": 0.8, "Al#1–O#4": 0.81, "Al#1–O#5": 1.21}}, {"r²SCAN_wavenumber_cm⁻¹": 342, "degeneracy": 1, "lies": "in the gap between the host's phonon bands, from 269 to 379 cm⁻¹", "motion": "It's mostly a motion of other atoms, with under a tenth of its kinetic energy on Al#1.", "shares_of_its_kinetic_energy": {"O#2": 0.35, "Al#1": 0.1, "O#5": 0.09, "O#3": 0.07, "O#4": 0.06, "O#8": 0.06, "Zn#7": 0.03}, "moves_for_a_longest_of_1": {"Al#1": "0.41 -0.01 -0.02", "O#2": "-0.49 0.68 0.54", "O#3": "0.45 -0.03 -0.07", "O#4": "0.11 -0.31 -0.27", "O#5": "0.50 0.03 -0.01", "Ag#6": "0.06 -0.02 0.04", "Zn#7": "-0.01 -0.15 0.02", "O#8": "0.01 0.39 -0.15", "Zn#10": "-0.05 0.00 0.02"}, "isotopes_in_r²SCAN": [{"change": "¹⁸O in place of ¹⁶O at O#2", "wavenumber_cm⁻¹": 335, "shift_cm⁻¹": -6.5}]}, {"r²SCAN_wavenumber_cm⁻¹": 319, "degeneracy": 1, "lies": "in the gap between the host's phonon bands, from 269 to 379 cm⁻¹", "shares_of_its_kinetic_energy": {"Al#1": 0.27, "O#3": 0.11, "O#2": 0.09, "O#4": 0.07, "Zn#7": 0.06, "O#5": 0.06}, "moves_for_a_longest_of_1": {"Al#1": "0.32 0.92 0.21", "O#2": "0.63 0.36 0.21", "O#3": "0.04 0.81 0.05", "O#4": "0.14 0.61 0.16", "O#5": "0.12 0.57 0.20", "Ag#6": "-0.07 0.01 -0.04", "Zn#7": "-0.11 -0.28 0.06", "O#8": "0.03 -0.07 0.05", "Zn#9": "0.00 -0.04 0.10", "Zn#10": "-0.11 -0.06 -0.05"}, "direction_of_Al#1's_move": "78° from the c axis"}, {"r²SCAN_wavenumber_cm⁻¹": 309, "degeneracy": 1, "lies": "in the gap between the host's phonon bands, from 269 to 379 cm⁻¹", "shares_of_its_kinetic_energy": {"Al#1": 0.3, "O#5": 0.14, "O#3": 0.1, "Zn#9": 0.07, "O#4": 0.06, "O#2": 0.03}, "moves_for_a_longest_of_1": {"Al#1": "-0.12 0.35 -0.93", "O#2": "-0.11 0.00 -0.38", "O#3": "-0.11 0.41 -0.63", "O#4": "-0.03 0.21 -0.54", "O#5": "-0.05 0.24 -0.87", "O#8": "0.02 0.08 0.00", "Zn#9": "0.00 -0.13 0.28"}, "direction_of_Al#1's_move": "22° from the c axis"}, {"r²SCAN_wavenumber_cm⁻¹": 282, "degeneracy": 1, "lies": "in the gap between the host's phonon bands, from 269 to 379 cm⁻¹", "shares_of_its_kinetic_energy": {"O#2": 0.31, "Al#1": 0.16, "Zn#10": 0.12, "O#4": 0.07, "O#3": 0.02, "Ag#6": 0.02}, "moves_for_a_longest_of_1": {"Al#1": "-0.52 0.15 0.08", "O#2": "-0.86 0.41 0.30", "O#3": "-0.21 0.15 0.04", "O#4": "-0.45 0.16 0.08", "O#5": "-0.17 0.06 0.10", "Ag#6": "0.09 -0.03 -0.04", "Zn#7": "0.10 -0.02 0.01", "O#8": "-0.03 0.08 -0.03", "Zn#10": "0.30 0.08 0.02"}, "isotopes_in_r²SCAN": [{"change": "¹⁸O in place of ¹⁶O at O#2", "wavenumber_cm⁻¹": 277, "shift_cm⁻¹": -5.5}]}], "light_atoms_in_r²SCAN": [{"atom": "Al#1", "neighbours_Å": {"O#2": 1.747, "O#3": 1.791, "O#4": 1.793, "O#5": 1.796}, "principal_axes": [{"axis": "-0.59 -0.71 -0.38", "force_constant_eV/Å²": 29.4, "own_wavenumber_cm⁻¹": 544, "quartiles_cm⁻¹": [320, 430, 770]}, {"axis": "0.58 -0.70 0.42", "force_constant_eV/Å²": 24.2, "own_wavenumber_cm⁻¹": 494, "quartiles_cm⁻¹": [280, 400, 690]}, {"axis": "0.57 -0.02 -0.82", "force_constant_eV/Å²": 23.5, "own_wavenumber_cm⁻¹": 487, "quartiles_cm⁻¹": [280, 410, 680]}]}], "bonds_by_method_Å": {"mean from Al#1 to O#2, O#3, O#4 and O#5": {"r²SCAN": 1.782, "HSE06": 1.78, "PBEsol": 1.794, "RPBE": 1.781}}, "host_crystal": {"primitive_cell_Å": ["3.2354 0.0000 0.0000", "-1.6177 2.8020 0.0000", "0.0000 0.0000 5.2115"], "supercell_matrices": {"72 sites": [[-1, -3, -1], [1, 3, -1], [3, 0, -1]]}}, "run_times": ["r²SCAN relaxation, force constants and local modes, in VASP, in the small cell (72 atoms): 8,441 s on 16 vCPUs (AMD EPYC).", "HSE06 relaxation and displacements, in VASP, in the small cell (72 atoms): 5,330 s on 32 vCPUs (Intel Xeon).", "PBEsol relaxation and displacements, in VASP, in the small cell (72 atoms): 1,106 s on 16 vCPUs (Intel Xeon).", "RPBE relaxation and displacements, in VASP, in the small cell (72 atoms): 1,187 s on 16 vCPUs (AMD EPYC).", "r²SCAN single point at another spin, in VASP, in the small cell (72 atoms): 548 s on 16 vCPUs (Intel Xeon)."]}